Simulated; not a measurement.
{"material": "P6₃mc CdBr₂(0001) [4H polytype] on R-3c Al₂O₃(0001)", "family": "junctions of semiconductors and insulators", "design": {"substrate": "Al2O3", "film": "CdBr2", "fit": 1}, "method": "One abrupt interface between two stoichiometric slabs in vacuum, at 0 K, with the film strained to the substrate. Indices are on the axes of each space group's standard setting. Each crystal was relaxed beforehand in r²SCAN+rVV10 in VASP. The learned potential PET-MAD ranked its faces and endings, and with D3 chose the arrangement, and but for magnetic metals and some other magnets set the film's thinning and inner displacements and each slab's far face, which DFT holds as they are. r²SCAN+rVV10 in our DFT code (PAW, 480 eV, dipole correction) relaxed up to 6 Å on each side of the interface, and the same atoms of each slab alone, for up to three pairs of endings. The values are those of the pair with the highest work of separation less the cost of its two cuts, which is the potential's less what the bare slabs gain in DFT. Band edges are those of the unstrained bulk crystals in HSE06, plus any spin–orbit shift from r²SCAN in VASP, lined up by the atoms' potentials in each slab's middle, and followed to the interface along any field there.", "check_against_measurements": {"summary": "The valence offsets were compared with published measurements on 103 pairs, whatever face was measured, and the conduction offsets on 40, many of them derived from measured gaps. They were 0.91 and 0.93 eV off (root mean square). Half of the valence offsets were within 0.38 eV, but 19 missed by over 1 eV, and the worst by 3.9 eV. Sorted afterwards, those with a face that is said to be made neutral by a partly filled plane, or with a warning of a field, did no better than predicting no change, and those with a gap of over 6 eV were about 1.2 eV off. The work and the dipole are unchecked. About a fifth of the library was added after this comparison: most of its magnets, ordered alloys and semimetals, every crystal of over 24 atoms, and those with Pr, Nd or a noble gas.", "properties": {"valence offset": {"bar": "missed, with a mean error in a change of 0.92 eV, against a bar of 0.35 and 1.76 for predicting no change", "least_change_taken_as_resolved": "0.95 eV"}, "conduction offset": {"bar": "missed, with a mean error in a change of 0.70 eV, against a bar of 0.35 and 1.42 for predicting no change", "least_change_taken_as_resolved": "0.95 eV"}}}, "known_limit": "Our DFT code often warns that a k-mesh, which is shifted off Γ, lacks the crystal's symmetry. For 107 bulk crystals with that warning, the HSE06 gaps were within 0.1 eV of VASP's. Its effect on the slabs is untested.", "warnings": ["Nothing tests how far the two crystals would react in time, or whether this interface could be grown. Other faces, endings or oxygen contents can give very different values."], "substrate": {"formula": "Al2O3", "space_group": "R-3c", "lattice_lengths_A": [4.749, 4.749, 12.952], "face": "(0001)", "cells_in_the_ending": 1, "outer_planes_before_relaxing": "Al, O₃ at 0.8 Å, Al at 1.7 Å, Al at 2.2 Å", "on_the_relaxed_bare_face": "each element's outermost atom lies at a depth of 0.0 Å for Al and 0.2 Å for O", "hse06_gap_eV": 8.2, "r2scan_rvv10_gap_without_spin_orbit_coupling_eV": 7.18, "spin_orbit_coupling_included": false, "bare_ionisation_energy_eV": 7.6, "bare_electron_affinity_eV": -0.59}, "film": {"formula": "CdBr2", "space_group": "P6_3mc", "lattice_lengths_A": [3.99, 3.99, 12.612], "face": "(0001)", "cells_in_the_ending": 1, "outer_planes_before_relaxing": "Br, Cd at 1.6 Å", "on_the_relaxed_bare_face": "each element's outermost atom lies at a depth of 0.0 Å for Br and 1.5 Å for Cd", "note": "The lattice lengths are the unstrained crystal's, and the bare levels the strained film's.", "hse06_gap_eV": 3.89, "r2scan_rvv10_gap_without_spin_orbit_coupling_eV": 3.42, "spin_orbit_coupling_included": true, "bare_ionisation_energy_eV": 7.85, "bare_electron_affinity_eV": 3.96}, "fit": "4 cells of CdBr₂(0001) on 3 of Al₂O₃(0001), with [1-210] along [10-10], in 58.6 Å² and 168 atoms; the film is strained by +3.1% and +3.1% in the plane and −2.4% along its normal", "values": {"valence_offset_eV": -0.79, "conduction_offset_eV": -5.1, "work_of_separation_J_per_m2": 0.33, "shortest_distance_across_A": 2.64, "interface_dipole_eV": -0.54, "alignment": "staggered (type II), with the lower conduction edge in CdBr₂ and the higher valence edge in Al₂O₃"}, "standard_errors": {}, "definitions": {"valence_offset_eV": "The film's valence edge less the substrate's.", "conduction_offset_eV": "The film's conduction edge less the substrate's.", "work_of_separation_J_per_m2": "The energy to part the interface into two relaxed slabs, with the film still strained.", "shortest_distance_across_A": "The shortest distance between an atom of the substrate and one of the film.", "interface_dipole_eV": "How far joining raises the film's levels against the substrate's, from where a common vacuum level puts them."}, "search": ["the learned potential PET-MAD, with D3's dispersion, relaxed 32 placings, and has a work of separation of 0.41 J/m² for this one", "Al₂O₃ ends, before relaxing and in one cell of its face, in Al, O₃ at 0.8 Å, Al at 1.7 Å, Al at 2.2 Å", "CdBr₂ ends, before relaxing and in one cell of its face, in Br, Cd at 1.6 Å", "this CdBr₂ is the 4H polytype, with four planes of anions to a repeat"], "other_endings": [], "bonding": "shortest distance across 2.64 Å (Br–Al, the film's atom first); contacts within 1.17 times their covalent radii and 0.7 Å of both atoms' shortest: Br–Al 1.7 per nm² at 2.64 Å", "structure": {"cell_A": [[0.0, 8.226, 0.0], [-7.124, -4.113, 0.0], [0.0, 0.0, 53.76]], "symbols": "Al O O O Al Al O O O Al Al O O O Al Al O O O Al Al O O O Al Al O O O Al Al O O O Al Al O O O Al Al O O O Al Al O O O Al Al O O O Al Al O O O Al Al O O O Al Al O O O Al Al O O O Al Al O O O Al Al O O O Al Al O O O Al Al O O O Al Al O O O Al Al O O O Al Al O O O Al Al O O O Al Al O O O Al Br Cd Br Br Cd Br Br Cd Br Br Cd Br Br Cd Br Br Cd Br Br Cd Br Br Cd Br Br Cd Br Br Cd Br Br Cd Br Br Cd Br Br Cd Br Br Cd Br Br Cd Br Br Cd Br", "substrate_atoms": 120, "positions_from_the_learned_potential_A": [[-4.75, 2.74, 6.96], [-3.95, 1.27, 7.16], [-3.87, 4.17, 7.16], [-1.68, 2.78, 7.16], [-2.37, 1.37, 8.04], [-7.12, 4.11, 8.3], [-3.11, 0.09, 9.3], [-0.9, 1.37, 9.3], [-3.11, 2.65, 9.3], [-4.75, 2.74, 10.18], [-2.37, 1.37, 10.64], [-4.02, 4.0, 11.48], [-6.2, 2.74, 11.48], [-4.02, 1.48, 11.48], [-2.37, 4.11, 12.32], [-4.75, 2.74, 12.8], [-3.1, 2.85, 13.64], [-5.67, 4.11, 13.64], [-0.73, 1.26, 13.64], [-2.37, 1.37, 14.48], [-4.75, 0.0, 14.96], [-1.65, 2.63, 15.8], [-3.83, 1.37, 15.8], [-1.65, 0.11, 15.8], [-4.75, 2.74, 16.64], [-2.37, 1.37, 17.12], [-5.48, 1.48, 17.96], [-3.29, 2.74, 17.96], [-5.48, 4.0, 17.96], [-2.38, 4.11, 18.82], [-4.75, 2.74, 19.27], [-4.01, 1.28, 20.13], [-3.85, 4.11, 20.13], [-1.65, 2.84, 20.12], [-2.36, 1.38, 21.14], [-4.76, -0.0, 21.4], [-3.18, 0.1, 22.26], [-0.86, 1.33, 22.28], [-3.07, 2.71, 22.3], [-4.75, 2.75, 22.49], [-7.12, -1.37, 6.96], [-6.32, -2.84, 7.16], [-6.25, 0.06, 7.16], [-4.05, -1.33, 7.16], [-4.75, 5.48, 8.04], [-2.37, 4.11, 8.3], [-5.49, 4.2, 9.3], [-3.27, 5.48, 9.3], [-5.49, -1.46, 9.3], [-7.12, -1.37, 10.18], [-4.75, -2.74, 10.64], [-6.4, -0.11, 11.48], [-1.45, 2.74, 11.48], [-6.4, -2.63, 11.48], [-4.75, -0.0, 12.32], [-7.12, -1.37, 12.8], [-5.48, -1.26, 13.64], [-0.92, 4.11, 13.64], [-3.1, 5.37, 13.64], [-4.75, 5.48, 14.48], [-7.12, 4.11, 14.96], [-4.02, -1.48, 15.8], [-6.2, -2.74, 15.8], [-4.02, 4.22, 15.8], [-0.0, 2.74, 16.64], [-4.75, 5.48, 17.12], [-0.73, 1.48, 17.96], [-5.67, -1.37, 17.96], [-0.73, 4.0, 17.96], [-4.75, 0.0, 18.82], [-0.0, 2.74, 19.29], [-6.38, -2.85, 20.12], [-6.22, 0.01, 20.12], [-4.01, -1.28, 20.13], [-4.76, -2.74, 21.14], [-7.12, -4.09, 21.41], [-5.55, 4.22, 22.3], [-3.25, 5.42, 22.26], [-5.46, -1.41, 22.27], [-7.12, -1.37, 22.71], [-2.37, -1.37, 6.96], [-1.57, 5.38, 7.16], [-1.5, 0.06, 7.16], [-6.43, 2.78, 7.16], [-7.12, 1.37, 8.04], [-4.75, -0.0, 8.3], [-0.74, 4.2, 9.3], [-5.65, 1.37, 9.3], [-0.74, 6.76, 9.3], [-2.37, 6.85, 10.18], [-0.0, 5.48, 10.64], [-1.65, -0.11, 11.48], [-3.83, -1.37, 11.48], [-1.65, 5.6, 11.48], [-0.0, 8.23, 12.32], [-2.37, 6.85, 12.8], [-0.73, 6.97, 13.64], [-3.29, -0.0, 13.64], [-5.48, 1.26, 13.64], [-0.0, 5.48, 14.48], [-2.37, 4.11, 14.96], [-6.4, 2.63, 15.8], [-1.45, 5.48, 15.8], [-6.4, 0.11, 15.8], [-2.37, 6.85, 16.64], [-7.12, 1.37, 17.12], [-3.1, 5.6, 17.96], [-0.92, 6.85, 17.96], [-3.1, -0.11, 17.96], [-7.12, -4.11, 18.82], [-2.37, -1.37, 19.27], [-1.63, 5.39, 20.13], [-1.48, 0.0, 20.13], [-6.38, 2.83, 20.14], [-7.12, 1.36, 21.14], [-2.36, 4.11, 21.41], [-0.79, 4.2, 22.28], [-5.62, 1.31, 22.3], [-0.69, 6.82, 22.27], [-2.37, -1.37, 22.44], [-4.6, -1.39, 46.8], [-2.23, 6.84, 45.29], [-3.42, 4.78, 43.79], [-2.23, 6.84, 40.68], [-4.6, -1.39, 39.16], [-3.42, 4.78, 37.65], [-4.6, -1.38, 34.52], [-2.23, 6.85, 33.0], [-3.42, 4.79, 31.49], [-2.26, 6.84, 28.43], [-4.59, -1.38, 26.92], [-3.49, 4.76, 25.44], [-1.04, 4.78, 46.8], [-5.79, 0.67, 45.29], [-6.98, -1.39, 43.79], [-5.79, 0.67, 40.68], [-1.04, 4.78, 39.16], [-6.98, -1.39, 37.65], [-1.04, 4.79, 34.52], [-5.79, 0.68, 33.0], [-6.98, -1.38, 31.49], [-5.87, 0.62, 28.38], [-1.12, 4.83, 26.89], [-7.05, -1.38, 25.31], [-4.6, 2.72, 46.8], [-2.23, 2.72, 45.29], [-3.42, 0.67, 43.79], [-2.23, 2.73, 40.68], [-4.6, 2.73, 39.16], [-3.42, 0.67, 37.65], [-4.6, 2.73, 34.52], [-2.23, 2.73, 33.0], [-3.42, 0.68, 31.49], [-2.21, 2.73, 28.38], [-4.65, 2.73, 27.06], [-3.49, 0.69, 25.43], [-1.04, 0.67, 46.8], [-5.79, 4.78, 45.29], [-6.98, 2.72, 43.79], [-5.79, 4.78, 40.68], [-1.04, 0.67, 39.16], [-6.98, 2.72, 37.65], [-1.04, 0.68, 34.52], [-5.79, 4.79, 33.0], [-6.98, 2.74, 31.49], [-5.87, -3.38, 28.38], [-1.12, 0.63, 26.89], [-6.99, 2.74, 25.43]], "relaxed_positions_A": [[-4.75, 2.74, 6.96], [-3.95, 1.27, 7.16], [-3.87, 4.17, 7.16], [-1.68, 2.78, 7.16], [-2.37, 1.37, 8.04], [-7.12, 4.11, 8.3], [-3.11, 0.09, 9.3], [-0.9, 1.37, 9.3], [-3.11, 2.65, 9.3], [-4.75, 2.74, 10.18], [-2.37, 1.37, 10.64], [-4.02, 4.0, 11.48], [-6.2, 2.74, 11.48], [-4.02, 1.48, 11.48], [-2.37, 4.11, 12.32], [-4.75, 2.74, 12.8], [-3.1, 2.85, 13.64], [-5.67, 4.11, 13.64], [-0.73, 1.26, 13.64], [-2.37, 1.37, 14.48], [-4.75, 0.0, 14.96], [-1.65, 2.63, 15.8], [-3.83, 1.37, 15.8], [-1.65, 0.11, 15.8], [-4.75, 2.74, 16.64], [-2.37, 1.37, 17.12], [-5.48, 1.48, 17.96], [-3.29, 2.74, 17.96], [-5.48, 4.0, 17.96], [-2.37, 4.11, 18.81], [-4.75, 2.74, 19.25], [-4.01, 1.29, 20.14], [-3.86, 4.1, 20.14], [-1.65, 2.84, 20.12], [-2.36, 1.38, 21.14], [-4.76, -0.01, 21.4], [-3.18, 0.11, 22.26], [-0.87, 1.32, 22.28], [-3.06, 2.7, 22.3], [-4.75, 2.74, 22.37], [-7.12, -1.37, 6.96], [-6.32, -2.84, 7.16], [-6.25, 0.06, 7.16], [-4.05, -1.33, 7.16], [-4.75, 5.48, 8.04], [-2.37, 4.11, 8.3], [-5.49, 4.2, 9.3], [-3.27, 5.48, 9.3], [-5.49, -1.46, 9.3], [-7.12, -1.37, 10.18], [-4.75, -2.74, 10.64], [-6.4, -0.11, 11.48], [-1.45, 2.74, 11.48], [-6.4, -2.63, 11.48], [-4.75, 0.0, 12.32], [-7.12, -1.37, 12.8], [-5.48, -1.26, 13.64], [-0.92, 4.11, 13.64], [-3.1, 5.37, 13.64], [-4.75, 5.48, 14.48], [-7.12, 4.11, 14.96], [-4.02, -1.48, 15.8], [-6.2, -2.74, 15.8], [-4.02, 4.22, 15.8], [0.0, 2.74, 16.64], [-4.75, 5.48, 17.12], [-0.73, 1.48, 17.96], [-5.67, -1.37, 17.96], [-0.73, 4.0, 17.96], [-4.75, 0.0, 18.81], [0.0, 2.74, 19.28], [-6.38, -2.85, 20.12], [-6.22, 0.01, 20.12], [-4.0, -1.28, 20.14], [-4.76, -2.74, 21.14], [-7.12, -4.1, 21.41], [-5.56, 4.22, 22.3], [-3.25, 5.42, 22.26], [-5.46, -1.41, 22.28], [-7.12, -1.37, 22.66], [-2.37, -1.37, 6.96], [-1.57, 5.38, 7.16], [-1.5, 0.06, 7.16], [-6.43, 2.78, 7.16], [-7.12, 1.37, 8.04], [-4.75, -0.0, 8.3], [-0.74, 4.2, 9.3], [-5.65, 1.37, 9.3], [-0.74, 6.76, 9.3], [-2.37, 6.85, 10.18], [-0.0, 5.48, 10.64], [-1.65, -0.11, 11.48], [-3.83, -1.37, 11.48], [-1.65, 5.6, 11.48], [0.0, 8.23, 12.32], [-2.37, 6.85, 12.8], [-0.73, 6.97, 13.64], [-3.29, 0.0, 13.64], [-5.48, 1.26, 13.64], [0.0, 5.48, 14.48], [-2.37, 4.11, 14.96], [-6.4, 2.63, 15.8], [-1.45, 5.48, 15.8], [-6.4, 0.11, 15.8], [-2.37, 6.85, 16.64], [-7.12, 1.37, 17.12], [-3.1, 5.6, 17.96], [-0.92, 6.85, 17.96], [-3.1, -0.11, 17.96], [-7.12, -4.11, 18.81], [-2.37, -1.37, 19.25], [-1.64, 5.4, 20.14], [-1.48, -0.01, 20.14], [-6.37, 2.83, 20.15], [-7.12, 1.36, 21.14], [-2.36, 4.1, 21.41], [-0.8, 4.2, 22.28], [-5.62, 1.3, 22.3], [-0.69, 6.82, 22.27], [-2.37, -1.37, 22.33], [-4.66, -1.39, 46.77], [-2.28, 6.84, 45.27], [-3.47, 4.78, 43.76], [-2.28, 6.84, 40.65], [-4.66, -1.39, 39.13], [-3.47, 4.78, 37.62], [-4.66, -1.38, 34.49], [-2.28, 6.85, 32.98], [-3.47, 4.79, 31.46], [-2.28, 6.85, 28.41], [-4.61, -1.38, 26.85], [-3.48, 4.77, 25.38], [-1.09, 4.78, 46.77], [-5.84, 0.67, 45.27], [-7.03, -1.39, 43.76], [-5.84, 0.67, 40.65], [-1.09, 4.78, 39.13], [-7.03, -1.39, 37.62], [-1.09, 4.79, 34.49], [-5.84, 0.68, 32.98], [-7.03, -1.38, 31.46], [-5.88, 0.63, 28.35], [-1.13, 4.83, 26.85], [-7.05, -1.38, 25.29], [-4.66, 2.72, 46.77], [-2.28, 2.72, 45.27], [-3.47, 0.67, 43.76], [-2.28, 2.73, 40.65], [-4.66, 2.73, 39.13], [-3.47, 0.67, 37.62], [-4.66, 2.73, 34.49], [-2.28, 2.73, 32.98], [-3.47, 0.68, 31.46], [-2.24, 2.73, 28.35], [-4.66, 2.73, 26.92], [-3.49, 0.69, 25.38], [-1.09, 0.67, 46.77], [-5.84, 4.78, 45.27], [-7.03, 2.73, 43.76], [-5.84, 4.78, 40.65], [-1.09, 0.67, 39.13], [-7.03, 2.72, 37.62], [-1.09, 0.68, 34.49], [-5.84, 4.79, 32.98], [-7.03, 2.74, 31.46], [-5.87, -3.39, 28.35], [-1.13, 0.63, 26.85], [-7.02, 2.73, 25.38]], "largest_force_eV_per_A": 0.05}, "run_times": ["structure search with the learned potential PET-MAD and D3 (168 atoms): 343 s on 16 vCPUs (Intel Xeon).", "r²SCAN+rVV10 potentials and edges of a bulk crystal in our DFT code, 2 runs (6 to 10 atoms): 5 to 8 s each on 16 vCPUs (AMD EPYC).", "HSE06 band edges of a bulk crystal in our DFT code, 2 runs (6 to 10 atoms): 9 to 20 s each on 16 vCPUs (AMD EPYC, Intel Xeon).", "r²SCAN+rVV10 relaxation of a slab in our DFT code, 3 runs (48 to 168 atoms): 16 to 305 s each on 16 vCPUs (AMD EPYC).", "r²SCAN+rVV10 single point of a slab in our DFT code, 3 runs (48 to 168 atoms): 36 to 335 s each on 16 vCPUs (AMD EPYC)."]}